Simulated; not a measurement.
{"formula": "Ba(PF6)F", "space_group": "P-1", "property": "elastic stiffness", "method": {"name": "r²SCAN, from the stresses under strains of about 1% with the atoms relaxed, at 0 K", "program": "dft", "known_error": "In our tests of r²SCAN on semiconductors and insulators without moments, the bulk modulus was typically 6% from the measured one (167 crystals), and the shear modulus 4%, mostly too high (57)."}, "notes": ["The constants are the independent ones, in Voigt's notation, with x along a and y in the plane of a and b.", "The first three moduli are a polycrystal's, as Hill's means of Reuss's and Voigt's bounds, and they give the sound speeds and the Debye temperature. The hydrostatic bulk modulus is a single crystal's, in the limit of zero pressure. The minimum conductivity is Cahill's estimate of what vibrations alone would carry in the same solid fully disordered, at high temperature, and isn't the crystal's.", "An elastically stable crystal can still have unstable vibrations.", "The remaining notes are on the crystal's structure and ground state.", "The gap of a halide in r²SCAN is typically 25 to 35% too narrow, by our tests."], "structure": {"cell": {"a": 4.705, "b": 7.306, "c": 7.516, "alpha": 106.23, "beta": 102.12, "gamma": 90.3}, "sites": [["Ba", "2i", 0.1691, 0.3317, 0.2772], ["P", "2i", 0.3576, 0.1907, 0.7951], ["F", "2i", 0.1096, 0.0691, 0.8459], ["F", "2i", 0.1492, 0.1808, 0.5941], ["F", "2i", 0.2149, 0.386, 0.8942], ["F", "2i", 0.2837, 0.5905, 0.5946], ["F", "2i", 0.3951, 0.6865, 0.2478], ["F", "2i", 0.4367, 0.7954, 0.9973], ["F", "2i", 0.5048, 0.0045, 0.2964]], "relaxed_in": "r²SCAN", "starting_structure": "a guess, made by putting other elements into another crystal's structure, and relaxing or resizing it with learned potentials"}, "values": {"bulk_modulus_GPa": 31.0, "shear_modulus_GPa": 15.4, "young_modulus_GPa": 39.6, "poisson_ratio": 0.29, "elastically_stable": true, "elastic_constants_GPa": {"C11": 73.0, "C12": 17.4, "C13": 12.2, "C22": 60.1, "C23": 24.6, "C33": 46.6, "C44": 16.9, "C55": 13.4, "C66": 11.3, "C14": 0.1, "C15": -2.5, "C16": -2.6, "C24": -4.7, "C25": -0.8, "C26": 2.6, "C34": -2.9, "C35": -5.4, "C36": 1.2, "C45": 1.7, "C46": 1.9, "C56": 2.2}, "density_g_per_cm3": 4.14, "hydrostatic_bulk_modulus_GPa": 29.9, "bulk_modulus_bounds_GPa": [29.9, 32.0], "shear_modulus_bounds_GPa": [14.1, 16.7], "universal_anisotropy_index": 0.99, "bulk_over_shear_modulus": 2.01, "young_moduli_along_x_y_z_GPa": [65.8, 43.7, 34.2], "linear_compressibilities_along_x_y_z_per_TPa": [9.25, 7.95, 16.2], "longitudinal_sound_speed_km_per_s": 3.53, "transverse_sound_speed_km_per_s": 1.93, "mean_sound_speed_km_per_s": 2.15, "debye_temperature_K": 269, "minimum_lattice_thermal_conductivity_W_per_m_K": 0.73}, "ground_state": {"method": "r²SCAN", "program": "dft", "energy_above_hull_meV_per_atom": 0, "magnetic_order": "none"}, "run_times": {"this_property": ["r²SCAN relaxation in a fixed cell for the elastic constants, 13 runs (18 atoms, 96 k-points): from 13 s (4 steps) to 24 s (6 steps) on 16 vCPUs (AMD EPYC), summing to 4.6 min."]}}